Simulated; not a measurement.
{"series": "Interstitial He at the ⟨100⟩ edge dislocation in bcc elements", "what_changes": "the host", "about": "These values are gathered from the members' own records, and the series may have further members that aren't given here. A pair of members is compared in the methods that have both. The methods disagree on it if two put it in opposite orders, each by more than any stated margin, and it's otherwise too close to tell if one is within that margin. Signs are counted likewise. A percentage is null where the mean size is within the margin. Agreement between methods doesn't show that they're right.", "quantities": [{"quantity": "the binding energy at the best place found, in eV (positive for attraction)", "methods_and_checks": ["Plane-wave PAW DFT, on periodic arrays of dislocations 1 to 4 nm apart. PBEsol relaxed the structures, or RPBE those of Fe, Co and Ni, and the other methods are single points. This kind of calculation narrowly missed its check against measurements. r²SCAN gave 9 of 13 bindings within a factor of 1.5 (median error 18%), while H in Al, N in Fe, O in Ta and Ag in Al were 36 to 70% too weak. Differences between like cases had 13 of 16 signs right, but a median error of 53%, where 50% was allowed. That covers only the hosts Al, Fe, Ni, Cu, Ag, Ta and W."], "members": [{"member": "Mo", "PBEsol": 2.99, "r²SCAN": 3.11, "RPBE": 3.05}, {"member": "Ta", "PBEsol": 1.51, "r²SCAN": 1.5, "RPBE": 1.64}, {"member": "W", "PBEsol": 3.79, "r²SCAN": 3.99, "RPBE": 3.88}], "agreement": {"margin": 0.03, "all methods": {"on_each_member's_sign": {"agree": 3, "disagree": 0}, "on_each_pair's_order": {"agree": 3, "disagree": 0}}, "r²SCAN against PBEsol": {"on_each_member's_sign": {"agree": 3, "disagree": 0}, "on_each_pair's_order": {"agree": 3, "disagree": 0}, "mean_difference": 0.103, "mean_absolute_difference_as_percent_of_the_mean_size": 4.0, "mean_absolute_difference_in_changes_between_members_as_percent_of_their_mean_size": 9.2}, "RPBE against PBEsol": {"on_each_member's_sign": {"agree": 3, "disagree": 0}, "on_each_pair's_order": {"agree": 3, "disagree": 0}, "mean_difference": 0.0933, "mean_absolute_difference_as_percent_of_the_mean_size": 3.4, "mean_absolute_difference_in_changes_between_members_as_percent_of_their_mean_size": 3.1}}}]}